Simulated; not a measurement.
{"material": "F-43m ZnS(111)A on P-3m1 La₂O₃(0001)", "family": "junctions of semiconductors and insulators", "design": {"substrate": "La2O3", "film": "ZnS", "fit": 1}, "method": "One abrupt interface between two stoichiometric slabs in vacuum, at 0 K, with the film strained to the substrate. Indices are on the axes of each space group's standard setting. Each crystal was relaxed beforehand in r²SCAN+rVV10 in VASP. The learned potential PET-MAD ranked its faces and endings, and with D3 chose the arrangement, and but for magnetic metals and some other magnets set the film's thinning and inner displacements and each slab's far face, which DFT holds as they are. r²SCAN+rVV10 in our DFT code (PAW, 480 eV, dipole correction) relaxed up to 6 Å on each side of the interface, and the same atoms of each slab alone, for up to three pairs of endings. The values are those of the pair with the highest work of separation less the cost of its two cuts, which is the potential's less what the bare slabs gain in DFT. Band edges are those of the unstrained bulk crystals in HSE06, plus any spin–orbit shift from r²SCAN in VASP, lined up by the atoms' potentials in each slab's middle, and followed to the interface along any field there.", "check_against_measurements": {"summary": "The valence offsets were compared with published measurements on 103 pairs, whatever face was measured, and the conduction offsets on 40, many of them derived from measured gaps. They were 0.91 and 0.93 eV off (root mean square). Half of the valence offsets were within 0.38 eV, but 19 missed by over 1 eV, and the worst by 3.9 eV. Sorted afterwards, those with a face that is said to be made neutral by a partly filled plane, or with a warning of a field, did no better than predicting no change, and those with a gap of over 6 eV were about 1.2 eV off. The work and the dipole are unchecked. About a fifth of the library was added after this comparison: most of its magnets, ordered alloys and semimetals, every crystal of over 24 atoms, and those with Pr, Nd or a noble gas.", "properties": {"valence offset": {"bar": "missed, with a mean error in a change of 0.92 eV, against a bar of 0.35 and 1.76 for predicting no change", "least_change_taken_as_resolved": "0.95 eV"}, "conduction offset": {"bar": "missed, with a mean error in a change of 0.70 eV, against a bar of 0.35 and 1.42 for predicting no change", "least_change_taken_as_resolved": "0.95 eV"}}}, "known_limit": "Our DFT code often warns that a k-mesh, which is shifted off Γ, lacks the crystal's symmetry. For 107 bulk crystals with that warning, the HSE06 gaps were within 0.1 eV of VASP's. Its effect on the slabs is untested.", "warnings": ["Nothing tests how far the two crystals would react in time, or whether this interface could be grown. Other faces, endings or oxygen contents can give very different values."], "caution": "Some of these results are doubtful; see the notes after them.", "substrate": {"formula": "La2O3", "space_group": "P-3m1", "lattice_lengths_A": [3.924, 3.924, 6.077], "face": "(0001)", "cells_in_the_ending": 1, "outer_planes_before_relaxing": "O, La at 0.7 Å, O at 2.1 Å", "on_the_relaxed_bare_face": "each element's outermost atom lies at a depth of 0.0 Å for O and 0.6 Å for La", "hse06_gap_eV": 5.27, "r2scan_rvv10_gap_without_spin_orbit_coupling_eV": 4.18, "spin_orbit_coupling_included": true, "bare_ionisation_energy_eV": 6.37, "bare_electron_affinity_eV": 1.09}, "film": {"formula": "ZnS", "space_group": "F-43m", "lattice_lengths_A": [5.37, 5.37, 5.37], "face": "(111)A", "cells_in_the_ending": 4, "outer_planes_before_relaxing": "Zn₃, S₄ at 0.8 Å", "on_the_relaxed_bare_face": "each element's outermost atom lies at a depth of 0.0 Å for Zn and 0.1 Å for S", "note": "The lattice lengths are the unstrained crystal's, and the bare levels the strained film's.", "hse06_gap_eV": 3.4, "r2scan_rvv10_gap_without_spin_orbit_coupling_eV": 2.7, "spin_orbit_coupling_included": true, "bare_ionisation_energy_eV": 6.03, "bare_electron_affinity_eV": 2.63}, "fit": "4 cells of ZnS(111)A on 4 of La₂O₃(0001), with [01-1] along [11-20], in 53.3 Å² and 124 atoms; the film is strained by +3.3% and +3.3% in the plane and −1.9% along its normal", "values": {"valence_offset_eV": 1.41, "conduction_offset_eV": -0.46, "work_of_separation_J_per_m2": 1.25, "shortest_distance_across_A": 2.03, "interface_dipole_eV": 1.07, "alignment": "straddling (type I), with the lower conduction edge in ZnS and the higher valence edge in ZnS"}, "standard_errors": {}, "definitions": {"valence_offset_eV": "The film's valence edge less the substrate's.", "conduction_offset_eV": "The film's conduction edge less the substrate's.", "work_of_separation_J_per_m2": "The energy to part the interface into two relaxed slabs, with the film still strained.", "shortest_distance_across_A": "The shortest distance between an atom of the substrate and one of the film.", "interface_dipole_eV": "How far joining raises the film's levels against the substrate's, from where a common vacuum level puts them."}, "search": ["the learned potential PET-MAD, with D3's dispersion, relaxed 32 placings of 2 pairs of endings, and has a work of separation of 1.31 J/m² for this one", "La₂O₃ ends, before relaxing and in one cell of its face, in O, La at 0.7 Å, O at 2.1 Å", "ZnS(111)A is made neutral by a partly filled outer plane, and ends, before relaxing and in 4 cells of its face, in Zn₃, S₄ at 0.8 Å"], "other_endings": ["in the same DFT with ZnS ending in S, Zn₄ at 2.3 Å, which ranks 0.39 J/m² behind: valence offset +1.28 eV, conduction offset −0.59 eV, dipole +1.81 eV and work of separation 1.01 J/m², with a bare ionisation energy of 6.89 eV for ZnS and Zn–O nearest across (its joined cell's furthest atom, of S, moved 1.87 Å; less sure, for a rearranged joined cell and a rearranged bare slab)"], "bonding": "shortest distance across 2.03 Å (Zn–O, the film's atom first); contacts within 1.17 times their covalent radii and 0.7 Å of both atoms' shortest: Zn–O 5.6 per nm² at 2.03 Å, S–La 7.5 per nm² at 3.09–3.19 Å", "structure": {"cell_A": [[7.848, 0.0, 0.0], [-3.924, 6.797, 0.0], [0.0, 0.0, 56.0]], "symbols": "O La O La O O La O La O O La O La O O La O La O O La O La O O La O La O O La O La O O La O La O O La O La O O La O La O O La O La O O La O La O Zn S S S S Zn Zn Zn Zn S S S S Zn Zn Zn Zn S S S S Zn Zn Zn Zn S S S S Zn Zn Zn Zn S S S S Zn Zn Zn Zn S S S S Zn Zn Zn Zn S S S S Zn Zn Zn Zn S S S S Zn Zn Zn", "substrate_atoms": 60, "positions_from_the_learned_potential_A": [[-0.0, 2.26, 7.52], [1.96, 1.13, 8.14], [0.0, 0.01, 9.68], [-0.0, 2.26, 11.17], [1.96, 1.13, 11.85], [-0.0, 2.27, 13.61], [1.96, 1.13, 14.27], [0.0, 0.0, 15.76], [-0.0, 2.27, 17.25], [1.96, 1.13, 17.91], [-0.03, 2.25, 19.72], [1.96, 1.09, 20.34], [-3.75, 6.69, 21.81], [0.01, 2.27, 23.36], [1.96, 1.14, 24.04], [-1.96, 5.66, 7.52], [-0.0, 4.53, 8.14], [-1.96, 3.4, 9.68], [-1.96, 5.66, 11.17], [0.0, 4.53, 11.85], [-1.96, 5.66, 13.61], [-0.0, 4.53, 14.27], [-1.96, 3.4, 15.76], [-1.96, 5.66, 17.25], [-0.0, 4.53, 17.91], [-1.96, 5.66, 19.6], [-0.04, 4.55, 20.34], [-1.97, 3.6, 21.81], [-1.97, 5.67, 23.3], [0.0, 4.52, 24.03], [3.92, 2.26, 7.52], [5.88, 1.13, 8.14], [3.93, 0.01, 9.68], [3.92, 2.26, 11.17], [5.89, 1.13, 11.85], [3.92, 2.27, 13.61], [5.89, 1.13, 14.27], [3.92, -0.0, 15.76], [3.92, 2.27, 17.25], [5.89, 1.13, 17.91], [3.95, 2.25, 19.72], [5.88, 1.13, 20.4], [-0.18, 6.69, 21.81], [3.91, 2.28, 23.36], [5.88, 1.13, 23.38], [1.96, 5.66, 7.52], [3.92, 4.53, 8.14], [1.96, 3.4, 9.68], [1.96, 5.66, 11.17], [3.93, 4.53, 11.85], [1.96, 5.66, 13.61], [3.92, 4.53, 14.27], [1.96, 3.4, 15.76], [1.96, 5.66, 17.25], [3.92, 4.53, 17.91], [1.96, 5.69, 19.72], [3.95, 4.55, 20.34], [1.97, 3.41, 21.95], [1.96, 5.64, 23.35], [3.91, 4.53, 24.04], [-0.01, 4.53, 48.48], [1.87, 3.45, 47.76], [3.92, 6.79, 47.85], [-0.01, 6.69, 47.77], [-1.89, 3.44, 47.76], [3.91, 2.26, 47.22], [-2.13, 5.75, 46.93], [2.11, 5.75, 46.93], [-0.01, 2.09, 46.93], [3.92, 2.26, 44.83], [-1.98, 5.66, 44.63], [1.96, 5.66, 44.62], [-0.01, 2.26, 44.63], [5.86, 1.14, 43.98], [-0.01, 4.53, 43.98], [3.92, 4.51, 43.98], [1.97, 1.14, 43.98], [5.88, 1.13, 41.65], [-0.01, 4.53, 41.65], [3.92, 4.53, 41.65], [1.96, 1.13, 41.65], [3.92, 6.79, 40.94], [1.96, 3.39, 40.94], [5.88, 3.39, 40.94], [-0.01, 6.79, 40.94], [3.92, 6.79, 38.61], [1.96, 3.39, 38.61], [5.88, 3.39, 38.61], [-0.01, 6.79, 38.61], [-1.97, 5.66, 37.9], [3.92, 2.26, 37.9], [-0.01, 2.26, 37.9], [1.96, 5.66, 37.9], [-1.97, 5.66, 35.57], [3.92, 2.26, 35.57], [-0.01, 2.26, 35.57], [1.96, 5.66, 35.57], [-0.01, 4.53, 34.86], [5.88, 1.13, 34.86], [1.96, 1.13, 34.86], [3.92, 4.53, 34.86], [-0.01, 4.53, 32.53], [5.88, 1.13, 32.53], [1.96, 1.13, 32.53], [3.92, 4.53, 32.53], [1.96, 3.39, 31.82], [3.92, 6.79, 31.82], [-0.01, 6.79, 31.82], [5.88, 3.39, 31.82], [1.96, 3.39, 29.48], [3.91, 6.79, 29.5], [0.0, 6.79, 29.5], [5.88, 3.39, 29.5], [3.93, 2.26, 28.77], [-1.97, 5.66, 28.86], [1.96, 5.67, 28.77], [-0.01, 2.25, 28.77], [4.0, 2.22, 26.45], [-1.96, 5.66, 26.52], [1.96, 5.76, 26.45], [-0.08, 2.22, 26.45], [0.08, 4.49, 26.06], [3.84, 4.49, 26.06], [1.96, 1.22, 26.06]], "relaxed_positions_A": [[-0.0, 2.26, 7.52], [1.96, 1.13, 8.14], [0.0, 0.01, 9.68], [-0.0, 2.26, 11.17], [1.96, 1.13, 11.85], [0.0, 2.27, 13.61], [1.96, 1.13, 14.27], [0.0, 0.0, 15.76], [0.0, 2.27, 17.25], [1.96, 1.13, 17.91], [-0.02, 2.25, 19.74], [1.96, 1.1, 20.35], [-3.75, 6.69, 21.83], [0.02, 2.27, 23.35], [1.96, 1.15, 24.02], [-1.96, 5.66, 7.52], [-0.0, 4.53, 8.14], [-1.96, 3.4, 9.68], [-1.96, 5.66, 11.17], [0.0, 4.53, 11.85], [-1.96, 5.66, 13.61], [0.0, 4.53, 14.27], [-1.96, 3.4, 15.76], [-1.96, 5.66, 17.25], [0.0, 4.53, 17.91], [-1.96, 5.66, 19.61], [-0.03, 4.55, 20.35], [-1.96, 3.6, 21.83], [-1.96, 5.66, 23.32], [0.01, 4.52, 24.02], [3.92, 2.26, 7.52], [5.88, 1.13, 8.14], [3.93, 0.01, 9.68], [3.92, 2.26, 11.17], [5.89, 1.13, 11.85], [3.92, 2.27, 13.61], [5.89, 1.13, 14.27], [3.92, 0.0, 15.76], [3.92, 2.27, 17.25], [5.89, 1.13, 17.91], [3.95, 2.25, 19.74], [5.89, 1.13, 20.41], [-0.18, 6.69, 21.83], [3.91, 2.28, 23.35], [5.88, 1.13, 23.32], [1.96, 5.66, 7.52], [3.92, 4.53, 8.14], [1.96, 3.4, 9.68], [1.96, 5.66, 11.17], [3.93, 4.53, 11.85], [1.96, 5.66, 13.61], [3.92, 4.53, 14.27], [1.96, 3.4, 15.76], [1.96, 5.66, 17.25], [3.92, 4.53, 17.91], [1.96, 5.69, 19.74], [3.95, 4.55, 20.35], [1.96, 3.4, 21.94], [1.96, 5.64, 23.35], [3.91, 4.52, 24.02], [-0.01, 4.53, 48.49], [1.87, 3.45, 47.76], [3.92, 6.8, 47.85], [-0.01, 6.69, 47.77], [-1.88, 3.45, 47.77], [3.92, 2.26, 47.23], [-2.12, 5.75, 46.94], [2.11, 5.76, 46.93], [-0.01, 2.09, 46.94], [3.92, 2.26, 44.83], [-1.97, 5.67, 44.63], [1.96, 5.67, 44.63], [-0.0, 2.26, 44.63], [5.86, 1.14, 43.98], [-0.01, 4.53, 43.98], [3.92, 4.51, 43.98], [1.97, 1.14, 43.98], [5.88, 1.13, 41.65], [-0.0, 4.53, 41.65], [3.92, 4.53, 41.65], [1.96, 1.13, 41.65], [3.92, 6.79, 40.95], [1.96, 3.39, 40.95], [5.88, 3.39, 40.95], [-0.0, 6.79, 40.95], [3.92, 6.79, 38.61], [1.96, 3.39, 38.61], [5.88, 3.39, 38.61], [-0.0, 6.79, 38.61], [-1.97, 5.66, 37.91], [3.92, 2.26, 37.91], [-0.0, 2.26, 37.91], [1.96, 5.66, 37.91], [-1.97, 5.66, 35.57], [3.92, 2.26, 35.57], [-0.0, 2.26, 35.57], [1.96, 5.66, 35.57], [-0.0, 4.53, 34.87], [5.88, 1.13, 34.87], [1.96, 1.13, 34.87], [3.92, 4.53, 34.87], [-0.0, 4.53, 32.53], [5.88, 1.13, 32.53], [1.96, 1.13, 32.53], [3.92, 4.53, 32.53], [1.96, 3.39, 31.82], [3.92, 6.79, 31.82], [-0.0, 6.79, 31.82], [5.88, 3.39, 31.82], [1.96, 3.4, 29.48], [3.92, 6.8, 29.5], [0.0, 6.8, 29.5], [5.88, 3.39, 29.5], [3.93, 2.26, 28.77], [-1.97, 5.66, 28.86], [1.96, 5.67, 28.76], [-0.01, 2.26, 28.76], [4.0, 2.22, 26.44], [-1.96, 5.66, 26.51], [1.96, 5.75, 26.44], [-0.08, 2.22, 26.44], [0.08, 4.48, 26.04], [3.84, 4.48, 26.04], [1.96, 1.23, 26.04]], "largest_force_eV_per_A": 0.015}, "notes_on_the_results": {"warnings": ["ZnS's bare levels, and so the dipole, are those of its partly filled plane, and may be far from a real surface's. So may the line-up, where the crystals hardly bond."]}, "run_times": ["structure search with the learned potential PET-MAD and D3 (124 atoms): 338 s on 16 vCPUs (AMD EPYC).", "r²SCAN+rVV10 potentials and edges of a bulk crystal in our DFT code, 2 runs (2 to 5 atoms): 4 to 6 s each on 16 vCPUs (AMD EPYC).", "HSE06 band edges of a bulk crystal in our DFT code, 2 runs (2 to 5 atoms): 7 to 9 s each on 16 vCPUs (AMD EPYC, Intel Xeon).", "r²SCAN+rVV10 relaxation of a slab in our DFT code, 5 runs (60 to 124 atoms): 39 to 459 s each on 16 vCPUs (AMD EPYC).", "r²SCAN+rVV10 single point of a slab in our DFT code, 5 runs (60 to 124 atoms): 18 to 231 s each on 16 vCPUs (AMD EPYC)."]}